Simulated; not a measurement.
{"property": "nucleation of a metal on a surface: a small cluster, flat against heaped", "metal": "Mg", "atoms": 6, "substrate": "Mo(110)", "series": ["Mg clusters on Mo(110), by the number of atoms", "Clusters of 6 atoms on Mo(110), by the metal", "Clusters of 6 Mg atoms, by the substrate"], "slab": "The slab was cut from the bulk crystal, and its lowest 48 atoms are held. Its cell has 96 atoms.", "method": "Plane-wave PAW DFT, with a dipole correction, a 3×3 k-mesh and 0.15 eV of Gaussian smearing, from which the energies are extrapolated to none. r²SCAN+rVV10 (cutoff 450 eV) chose the structures. RPBE (420 eV) and PBEsol (420 eV) relaxed those again wherever they give a value, with no wider search. Each of these has its own lattice constant. In the DFT code each final energy had a search for lower electronic states with collinear spins, which doesn't try every magnetic order. There is no spin–orbit, zero-point or thermal term, and no vibrations were calculated. The free atom is in each method's lowest state, which needn't be the real atom's.", "search": "The learned potentials PET-MAD-S v1.6.0 and PET-OMat-S v1.0.0 (with D3) relaxed 200 random, grown and altered starts, and any that split or came within 4.3 Å of its periodic image was dropped. r²SCAN+rVV10 at 450 eV on a 2×2 k-mesh shifted off Γ began to relax 19 of their low structures, and went on with 8, of which 3 had the full settings. A potential also chose some of the relaxations' steps, but every structure here ends on DFT's own forces (at most 0.06 eV/Å, or 0.08 in the other relaxed methods).", "definitions": "A cluster is heaped if an atom sits on top of others, or stands over 1.2 Å above one and clearly further from the slab, so an upright one counts. Any other is called flat, and can be tilted, puckered or even three-dimensional. Either may be a saddle. One under which a bond of the slab has parted counts apart, as reacted. Reactions, alloying and defects weren't searched for. But for their difference, the energies are of the lower of flat and heaped, and a positive binding is a gain.", "known_errors": "This method missed our own marks against measurements. In r²SCAN+rVV10, dimers' binding on metals had a median error of 47% (0.09 eV; always guessing the measured median gives 34%), too strong in 6 of 14, with the right sign in 10 of 11 changes over 0.1 eV. Lone atoms' binding, nearly all on metals, had a median error of 26% (0.53 eV; always guessing the measured median gives 15%), too strong in 21 of 26, with the right sign in 48 of 62 changes over 0.1 eV. Whether the flat cluster of six is the lower gave the observed wetting in 50 of 59 pairs, and wrongly said 'wets' in 9 and 'does not wet' in 0, while guessing that metals alone are wetted gets 50. No nitride, silica or passivated face was among these. A search of twice the effort from another seed, on 25 random pairs of this sort, ended over 0.1 eV lower for 8 of 129 structures and as much higher for 1 (by at most 1.2 eV, or 11% of that one's binding against free atoms). It found 6 forms that the first hadn't, and missed 3. With a denser mesh (and a metal one layer thicker) or a wider sheet, the binding per atom of 12 clusters of four against free atoms moved by at most 0.09 eV (2%). Heaped less flat moved by at most 0.11 eV (10% of its mean size), but for one case whose new search missed the lowest heap, by 2.0 eV.", "doubts": ["Some of these results are doubtful; see the notes after them."], "energies_eV": {"heaped less flat, for the whole cluster (positive if flat is lower)": {"r²SCAN+rVV10": 1.53, "RPBE": 1.2, "PBEsol": 1.44}, "binding per atom, against lone adatoms": {"r²SCAN+rVV10": 0.13, "RPBE": 0.13, "PBEsol": 0.12}, "binding of the last atom, against a lone adatom": {"r²SCAN+rVV10": 0.22, "RPBE": 0.21, "PBEsol": 0.2}, "energy per atom over the bulk metal": {"r²SCAN+rVV10": -0.63, "RPBE": -0.49, "PBEsol": -0.62}, "binding per atom, against free atoms": {"r²SCAN+rVV10": 2.45, "RPBE": 1.83, "PBEsol": 2.34}, "binding against two clusters, of 4 and 2 atoms": {"r²SCAN+rVV10": 0.36, "RPBE": 0.33, "PBEsol": 0.3}, "binding against two clusters, of 3 and 3 atoms": {"r²SCAN+rVV10": 0.35, "RPBE": 0.32, "PBEsol": 0.3}}, "agreement_on_the_sign": {"heaped less flat, for the whole cluster (positive if flat is lower)": "all 3 methods agree", "binding per atom, against lone adatoms": "all 3 methods agree"}, "structures_in_r²SCAN+rVV10": {"surface_cell_ang": [[10.89, -7.7], [7.26, 10.27]], "flat": {"shape": "planar", "raised_atoms": 0, "distances_between_neighbours_ang": [3.06, 3.09, 3.09, 3.1, 3.1, 3.18, 3.18, 3.22, 3.22], "each_atom's_nearest_in_the_slab_ang": ["Mo 2.81, Mo 2.83, Mo 3.03", "Mo 2.82, Mo 2.84, Mo 3.15", "Mo 2.77, Mo 2.79, Mo 3.11", "Mo 2.82, Mo 2.84, Mo 3.15", "Mo 2.81, Mo 2.83, Mo 3.03", "Mo 2.77, Mo 2.79, Mo 3.11"], "heights_over_the_clean_slab's_highest_atom_but_H_ang": [2.33, 2.38, 2.29, 2.38, 2.33, 2.29], "largest_move_of_a_slab_atom_but_H_ang": 0.07, "bader_charge_e": 6.51, "atoms'_Hirshfeld_moments_muB": [0.0, 0.0, 0.0, 0.0, 0.0, 0.0], "moment_of_the_cell_muB": 0.0, "work_function_eV": 3.74, "binding_within_the_cluster_lifted_off_and_frozen_eV": 1.92, "binding_of_that_frozen_cluster_to_the_slab_eV": 12.76, "distance_to_its_periodic_image_ang": 5.1, "atoms_from_its_middle_ang": ["Mg -2.50 -1.12 0.00", "Mg 0.58 -1.41 0.05", "Mg -1.34 -4.00 -0.04", "Mg -0.58 1.41 0.05", "Mg 2.50 1.12 0.00", "Mg 1.34 4.00 -0.04"], "nearest_slab_atoms_ang": ["Mo 2.29 5.19 -2.36", "Mo -2.29 -5.19 -2.36", "Mo -0.47 -2.59 -2.29", "Mo 0.47 2.59 -2.29", "Mo -1.36 0.02 -2.30", "Mo 1.36 -0.02 -2.30", "Mo 3.20 2.61 -2.31", "Mo -3.20 -2.61 -2.31", "Mo 4.10 -0.01 -2.31", "Mo -4.10 0.01 -2.31", "Mo 0.46 -5.15 -2.30", "Mo -0.46 5.15 -2.30", "Mo 2.29 -2.58 -2.32", "Mo -2.29 2.58 -2.32"]}, "heaped": {"shape": "three-dimensional", "raised_atoms": 1, "distances_between_neighbours_ang": [2.92, 3.05, 3.08, 3.08, 3.1, 3.18, 3.24, 3.24, 3.32, 3.37], "each_atom's_nearest_in_the_slab_ang": ["Mo 4.74", "Mo 2.83, Mo 2.84, Mo 3.00", "Mo 2.82, Mo 2.82, Mo 3.02", "Mo 2.80, Mo 2.80, Mo 3.14", "Mo 2.80, Mo 2.81, Mo 3.16, Mo 3.22", "Mo 2.83, Mo 2.84, Mo 3.03"], "heights_over_the_clean_slab's_highest_atom_but_H_ang": [4.68, 2.34, 2.34, 2.31, 2.32, 2.34], "largest_move_of_a_slab_atom_but_H_ang": 0.07, "bader_charge_e": 5.06, "atoms'_Hirshfeld_moments_muB": [0.0, 0.0, 0.0, 0.0, 0.0, 0.0], "moment_of_the_cell_muB": 0.0, "work_function_eV": 3.64, "binding_within_the_cluster_lifted_off_and_frozen_eV": 2.5, "binding_of_that_frozen_cluster_to_the_slab_eV": 10.64, "distance_to_its_periodic_image_ang": 6.1, "atoms_from_its_middle_ang": ["Mg -0.34 0.16 1.96", "Mg -2.21 -0.38 -0.38", "Mg 1.13 -0.78 -0.38", "Mg 2.74 2.03 -0.41", "Mg -1.00 -3.22 -0.41", "Mg -0.33 2.19 -0.38"], "nearest_slab_atoms_ang": ["Mo 3.59 3.32 -2.74", "Mo -0.09 -1.86 -2.68", "Mo 1.74 0.72 -2.68", "Mo -1.92 -4.46 -2.74", "Mo -2.84 -1.90 -2.69", "Mo -0.99 0.71 -2.70", "Mo 0.86 3.33 -2.69", "Mo -3.74 0.72 -2.72", "Mo 2.67 -1.87 -2.74", "Mo -1.91 3.30 -2.71", "Mo 4.46 0.71 -2.69", "Mo 0.83 -4.42 -2.69"]}}, "lone_adatom": {"binding_against_the_free_atom_eV": {"r²SCAN+rVV10": 2.31, "RPBE": 1.69, "PBEsol": 2.21}, "in_r²SCAN+rVV10": {"each_atom's_nearest_in_the_slab_ang": ["Mo 2.78, Mo 2.78, Mo 3.12, Mo 3.14"], "heights_over_the_clean_slab's_highest_atom_but_H_ang": [2.25], "largest_move_of_a_slab_atom_but_H_ang": 0.04, "bader_charge_e": 1.08, "atoms'_Hirshfeld_moments_muB": [0.0], "moment_of_the_cell_muB": 0.0, "work_function_eV": 4.32}}, "free_atom's_unpaired_electrons": {"r²SCAN+rVV10": 0.0, "RPBE": 0.0, "PBEsol": 0.0}, "bulk_metal_cohesive_energy_eV": {"r²SCAN+rVV10": 1.82, "RPBE": 1.33, "PBEsol": 1.72}, "clean_slab_in_r²SCAN+rVV10": {"work_function_eV": 4.75}, "other_runs": "Those of the lone adatom, the clean slab and the other references are in this pair's record of two atoms, and each smaller cluster's in its own.", "notes_on_the_results": {"doubts": ["With 4 and 6 Mg a learned potential gave a lower structure that came too near its periodic image, such as an endless chain, so a larger cell may hold a lower and longer shape."]}, "run_times": ["search for a cluster's structures on the learned potential PET-MAD-S v1.6.0 (102 atoms): 283 s on 8 vCPUs (Intel Xeon).", "search for a cluster's structures on the learned potential PET-OMat-S v1.0.0 (102 atoms): 408 s on 8 vCPUs (AMD EPYC).", "r²SCAN+rVV10 points of a first look at a cluster (first steps chosen on PET-MAD-S v1.6.0, corrected to them), in the DFT code, 10 runs (102 atoms): 18 to 55 s each on one H100.", "r²SCAN+rVV10 points of a first look at a cluster (first steps chosen on PET-OMat-S v1.0.0, corrected to them), in the DFT code, 9 runs (102 atoms): 18 to 19 s each on one H100.", "r²SCAN+rVV10 points that relax a cluster (first steps chosen on PET-MAD-S v1.6.0, corrected to them), in the DFT code, 4 runs (102 atoms): 16 to 20 s each on one H100.", "r²SCAN+rVV10 points that relax a cluster (first steps chosen on PET-OMat-S v1.0.0, corrected to them), in the DFT code (102 atoms): 31 s on one H100.", "r²SCAN+rVV10 points that relax a cluster, with the search for lower states (first steps chosen on PET-MAD-S v1.6.0, corrected to them), in the DFT code, 2 runs (102 atoms): 60 to 71 s each on one H100.", "r²SCAN+rVV10 points that relax a cluster, with the search for lower states (first steps chosen on PET-OMat-S v1.0.0, corrected to them), in the DFT code (102 atoms): 62 s on one H100.", "RPBE points that relax a cluster, with the search for lower states (first steps chosen on PET-MAD-S v1.6.0, corrected to them), in the DFT code (102 atoms): 31 s on one H100.", "PBEsol points that relax a cluster, with the search for lower states (first steps chosen on PET-MAD-S v1.6.0, corrected to them), in the DFT code (102 atoms): 33 s on one H100.", "r²SCAN+rVV10 single points of a cluster lifted off its slab, with the search for lower states, in the DFT code, 2 runs (6 atoms): 12 s each on one H100.", "RPBE points that relax a cluster, with the search for lower states (first steps chosen on PET-OMat-S v1.0.0, corrected to them), in the DFT code (102 atoms): 29 s on one H100.", "PBEsol points that relax a cluster, with the search for lower states (first steps chosen on PET-OMat-S v1.0.0, corrected to them), in the DFT code (102 atoms): 31 s on one H100."]}